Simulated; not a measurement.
{"series": "Wet etching by HF₂⁻, with 3 further water molecules: Si(OH)₂–OSiH₃, with OH or O⁻ on the centre", "what_changes": "the number of O⁻ groups on the centre", "about": "These values are gathered from the members' own records, and the series may have further members that aren't given here. A pair of members is compared in the methods that have both. The methods disagree on it if two put it in opposite orders, each by more than any stated margin, and it's otherwise too close to tell if one is within that margin. Signs are counted likewise. A percentage is null where the mean size is within the margin. Agreement between methods doesn't show that they're right.", "quantities": [{"quantity": "the free-energy barrier at 25 °C, in kJ/mol, as the largest rise from the separate reactants, their complex or an intermediate", "methods_and_checks": ["Each cluster is a free molecule, whose name gives the bond that breaks after a dash, or as atoms 1 and 2 of its SMILES, and one step's rate isn't a film's etch rate. The functionals' values are def2-TZVPD single points by PySCF 2.15.1, in SMD water unless another continuum is named, on B3LYP-D4's structures, which a learned potential proposed, and with B3LYP-D4's vibrations. Any CCSD(T) is Psi4 1.11's DLPNO, with MP2's correction to the basis limit and ωB97M-V's solvation. The separate reactants are the cluster alone, and the etchant with its waters, each at 1 mol/L but for water, which is pure. Every method's barrier is along the path whose top is the lowest found by ωB97M-V, though it may start from a minimum beside that path, and every method's highest free energy is on that same path, which needn't be the lowest by the other methods. These calculations missed their check against measurements. ωB97M-V's barriers are 13 kJ/mol (17%) off on average for molecules in water, and order 49 of 53 clearly different pairs rightly, but its differences are about as far off as the measured ones are large. Against films' etch rates it's 27 kJ/mol (30%) off for Si, Ge and their compounds, and 44 (54%) too low for metals' oxides. It orders only 24 of 35 clear pairs of films rightly, and wrongly makes nitride faster than silica in dilute HF, and Ge slower than Si in H₂O₂."], "members": [{"member": "Si(OH)₃–OSiH₃", "note": "Associative.", "ωB97M-V": 54.3, "PBE0-D3(BJ)": 54.3, "r²SCAN-D4": 41.3, "LC-ωPBE-D3(BJ)": 61.2, "CCSD(T)": 66.5, "ωB97M-V in C-PCM": 50.2}, {"member": "Si(OH)₂(O⁻)–OSiH₃", "note": "Associative. Its record lists a doubt.", "ωB97M-V": 56.5, "PBE0-D3(BJ)": 63.9, "r²SCAN-D4": 57.6, "LC-ωPBE-D3(BJ)": 64.4, "CCSD(T)": 55.7, "ωB97M-V in C-PCM": 57.6}], "agreement": {"margin": 4.0, "all methods": {"on_each_member's_sign": {"agree": 2, "disagree": 0}, "on_each_pair's_order": {"agree": 0, "disagree": 1}}, "PBE0-D3(BJ) against ωB97M-V": {"on_each_member's_sign": {"agree": 2, "disagree": 0}, "on_each_pair's_order": {"agree": 0, "disagree": 0, "too_close_to_tell": 1}, "mean_difference": 3.7, "mean_absolute_difference_as_percent_of_the_mean_size": 6.7, "mean_absolute_difference_in_changes_between_members_as_percent_of_their_mean_size": null}, "r²SCAN-D4 against ωB97M-V": {"on_each_member's_sign": {"agree": 2, "disagree": 0}, "on_each_pair's_order": {"agree": 0, "disagree": 0, "too_close_to_tell": 1}, "mean_difference": -5.95, "mean_absolute_difference_as_percent_of_the_mean_size": 12.7, "mean_absolute_difference_in_changes_between_members_as_percent_of_their_mean_size": null}, "LC-ωPBE-D3(BJ) against ωB97M-V": {"on_each_member's_sign": {"agree": 2, "disagree": 0}, "on_each_pair's_order": {"agree": 0, "disagree": 0, "too_close_to_tell": 1}, "mean_difference": 7.4, "mean_absolute_difference_as_percent_of_the_mean_size": 13.4, "mean_absolute_difference_in_changes_between_members_as_percent_of_their_mean_size": null}, "CCSD(T) against ωB97M-V": {"on_each_member's_sign": {"agree": 2, "disagree": 0}, "on_each_pair's_order": {"agree": 0, "disagree": 0, "too_close_to_tell": 1}, "mean_difference": 5.7, "mean_absolute_difference_as_percent_of_the_mean_size": 11.7, "mean_absolute_difference_in_changes_between_members_as_percent_of_their_mean_size": null}, "ωB97M-V in C-PCM against ωB97M-V": {"on_each_member's_sign": {"agree": 2, "disagree": 0}, "on_each_pair's_order": {"agree": 0, "disagree": 0, "too_close_to_tell": 1}, "mean_difference": -1.5, "mean_absolute_difference_as_percent_of_the_mean_size": 4.7, "mean_absolute_difference_in_changes_between_members_as_percent_of_their_mean_size": null}}}, {"quantity": "the path's highest free energy above the separate reactants at 25 °C, in kJ/mol", "methods_and_checks": ["Each cluster is a free molecule, whose name gives the bond that breaks after a dash, or as atoms 1 and 2 of its SMILES, and one step's rate isn't a film's etch rate. The functionals' values are def2-TZVPD single points by PySCF 2.15.1, in SMD water unless another continuum is named, on B3LYP-D4's structures, which a learned potential proposed, and with B3LYP-D4's vibrations. Any CCSD(T) is Psi4 1.11's DLPNO, with MP2's correction to the basis limit and ωB97M-V's solvation. The separate reactants are the cluster alone, and the etchant with its waters, each at 1 mol/L but for water, which is pure. Every method's barrier is along the path whose top is the lowest found by ωB97M-V, though it may start from a minimum beside that path, and every method's highest free energy is on that same path, which needn't be the lowest by the other methods. These calculations missed their check against measurements. ωB97M-V's barriers are 13 kJ/mol (17%) off on average for molecules in water, and order 49 of 53 clearly different pairs rightly, but its differences are about as far off as the measured ones are large. Against films' etch rates it's 27 kJ/mol (30%) off for Si, Ge and their compounds, and 44 (54%) too low for metals' oxides. It orders only 24 of 35 clear pairs of films rightly, and wrongly makes nitride faster than silica in dilute HF, and Ge slower than Si in H₂O₂."], "members": [{"member": "Si(OH)₃–OSiH₃", "ωB97M-V": 54.3, "PBE0-D3(BJ)": 54.3, "r²SCAN-D4": 41.3, "LC-ωPBE-D3(BJ)": 61.2, "CCSD(T)": 66.5, "ωB97M-V in C-PCM": 50.2}, {"member": "Si(OH)₂(O⁻)–OSiH₃", "ωB97M-V": 34.2, "PBE0-D3(BJ)": 33.5, "r²SCAN-D4": 19.9, "LC-ωPBE-D3(BJ)": 43.2, "CCSD(T)": 42.0, "ωB97M-V in C-PCM": 18.0}], "agreement": {"margin": 4.0, "all methods": {"on_each_member's_sign": {"agree": 2, "disagree": 0}, "on_each_pair's_order": {"agree": 1, "disagree": 0}}, "PBE0-D3(BJ) against ωB97M-V": {"on_each_member's_sign": {"agree": 2, "disagree": 0}, "on_each_pair's_order": {"agree": 1, "disagree": 0}, "mean_difference": -0.35, "mean_absolute_difference_as_percent_of_the_mean_size": 0.8, "mean_absolute_difference_in_changes_between_members_as_percent_of_their_mean_size": 3.5}, "r²SCAN-D4 against ωB97M-V": {"on_each_member's_sign": {"agree": 2, "disagree": 0}, "on_each_pair's_order": {"agree": 1, "disagree": 0}, "mean_difference": -13.7, "mean_absolute_difference_as_percent_of_the_mean_size": 30.8, "mean_absolute_difference_in_changes_between_members_as_percent_of_their_mean_size": 6.5}, "LC-ωPBE-D3(BJ) against ωB97M-V": {"on_each_member's_sign": {"agree": 2, "disagree": 0}, "on_each_pair's_order": {"agree": 1, "disagree": 0}, "mean_difference": 7.95, "mean_absolute_difference_as_percent_of_the_mean_size": 18.0, "mean_absolute_difference_in_changes_between_members_as_percent_of_their_mean_size": 10.4}, "CCSD(T) against ωB97M-V": {"on_each_member's_sign": {"agree": 2, "disagree": 0}, "on_each_pair's_order": {"agree": 1, "disagree": 0}, "mean_difference": 10.0, "mean_absolute_difference_as_percent_of_the_mean_size": 22.6, "mean_absolute_difference_in_changes_between_members_as_percent_of_their_mean_size": 21.9}, "ωB97M-V in C-PCM against ωB97M-V": {"on_each_member's_sign": {"agree": 2, "disagree": 0}, "on_each_pair's_order": {"agree": 1, "disagree": 0}, "mean_difference": -10.1, "mean_absolute_difference_as_percent_of_the_mean_size": 22.9, "mean_absolute_difference_in_changes_between_members_as_percent_of_their_mean_size": 60.2}}}]}